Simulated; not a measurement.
{"formula": "IrAu8", "space_group": "I4/mmm", "property": "plasma frequency and Fermi velocity", "method": {"name": "r²SCAN", "program": "The DFT code and BoltzTraP2 26.3.1", "known_error": "In our tests on 28 metals, its plasma frequencies missed the measured ones by 13% in the median and were mostly too high, most of all in the magnets Fe and FeSn, at 1.7 and 2.6 times the measured."}, "notes": ["BoltzTraP2 interpolated the bands from 150 irreducible k-points. The sums over the Fermi surface are at 300 K, without spin–orbit coupling. The plasma frequency is Drude's, unscreened. All electrons are taken to have one mean free path λ, which isn't calculated. Correlations that make electrons heavier are left out."], "structure": {"cell": {"a": 8.685, "c": 4.083}, "sites": [["Ir", "2a", 0, 0, 0], ["Au", "8h", 0.336, 0.336, 0], ["Au", "8i", 0.3306, 0, 0]], "relaxed_in": "r²SCAN", "starting_structure": "a guess, made by putting other elements into a known structure and scaling its cell"}, "values": {"plasma_frequency_eV": 5.63, "rms_fermi_velocity_1e5_m_per_s": 6.31, "resistivity_times_mean_free_path_1e-16_ohm_m2": 10.6, "lowest_plasma_frequency_eV": 5.63, "highest_plasma_frequency_eV": 5.64, "resistivity_times_mean_free_path_along_best_axis_1e-16_ohm_m2": 10.1, "resistivity_times_mean_free_path_along_worst_axis_1e-16_ohm_m2": 10.9}, "ground_state": {"method": "r²SCAN", "program": "dft", "energy_above_hull_meV_per_atom": 162, "magnetic_order": "none"}, "notes_on_the_results": {"notes": ["The plasma frequency is 5.63 eV in the ab plane and 5.64 along c, with a root mean square of 5.63. On their own k-mesh, these sums have 0.52 states per eV and atom at the Fermi level.", "The resistivity times λ is 10.9 × 10⁻¹⁶ Ω m² in the ab plane and 10.1 along c, with a harmonic mean of 10.6."]}, "run_times": {"this_property": ["r²SCAN single point with band energies (9 atoms, 320 k-points, bands at 78 k-points): 20 s on 4 vCPUs (Intel Xeon).", "r²SCAN single point with band energies, 2 runs (9 atoms, 320 k-points): 7 s (bands at 150 k-points) and 16 s (bands at 320 k-points) on 16 vCPUs.", "BoltzTraP2, band interpolation and Boltzmann transport, 2 runs (9 atoms, 5 bands): 9 s (78 irreducible k-points) and 9 s (150 irreducible k-points) on 4 vCPUs (Intel Xeon).", "Together these used 8.7 vCPU-minutes."]}}